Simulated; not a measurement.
{"series": "Adsorption of the compounds MCp2 on Si₀.₅Ge₀.₅(100)-(2×1), with one H on each dimer atom", "what_changes": "the central atom M", "about": "These values are gathered from the members' own records, and the series may have further members that aren't given here. A pair of members is compared in the methods that have both. The methods disagree on it if two put it in opposite orders, each by more than any stated margin, and it's otherwise too close to tell if one is within that margin. Signs are counted likewise. A percentage is null where the mean size is within the margin. Agreement between methods doesn't show that they're right.", "quantities": [{"quantity": "adsorption energy, in eV", "methods_and_checks": ["Plane-wave PAW DFT, with one adsorbate in a periodic slab's cell. A learned potential proposed the poses, r²SCAN+rVV10 relaxed the best, and the other functionals took its lowest structure, which they relaxed again on metals and left as it was elsewhere, so another form may be lower in them. Each value is for the lowest structure found in which the adsorbate stays whole, counted from the clean slab and the free adsorbate, and is negative for binding. A member that reacted in every start, or in effect in its lowest structure, is missing. Reactions weren't searched for and no barrier was calculated, so a member with no remark on a lower product may be only metastable too. Members can also differ in their cell, as each one's coverage shows, and unlike surfaces in their slab's thickness and in how fully they're ended."], "members": [{"member": "MgCp2", "note": "0.8 per nm²; no bond to the surface; its class is unchecked against measurements", "r²SCAN+rVV10": -0.5, "rev-vdW-DF2": -0.47, "RPBE-D3": -0.48, "HSE06-D3": -0.64, "ωB97M-V": -0.62}, {"member": "CoCp2", "note": "0.8 per nm²; no bond to the surface; its class is unchecked against measurements; its own record has a doubt", "r²SCAN+rVV10": -0.51, "rev-vdW-DF2": -0.51, "RPBE-D3": -0.5, "HSE06-D3": -0.61}, {"member": "RuCp2", "note": "0.8 per nm²; no bond to the surface; its class is unchecked against measurements", "r²SCAN+rVV10": -0.55, "rev-vdW-DF2": -0.5, "RPBE-D3": -0.52, "HSE06-D3": -0.68, "ωB97M-V": -0.66}], "agreement": {"margin": 0.05, "all methods": {"on_each_member's_sign": {"agree": 3, "disagree": 0}, "on_each_pair's_order": {"agree": 0, "disagree": 0, "too_close_to_tell": 3}}, "rev-vdW-DF2 against r²SCAN+rVV10": {"on_each_member's_sign": {"agree": 3, "disagree": 0}, "on_each_pair's_order": {"agree": 0, "disagree": 0, "too_close_to_tell": 3}, "mean_difference": 0.0267, "mean_absolute_difference_as_percent_of_the_mean_size": 5.1, "mean_absolute_difference_in_changes_between_members_as_percent_of_their_mean_size": null}, "RPBE-D3 against r²SCAN+rVV10": {"on_each_member's_sign": {"agree": 3, "disagree": 0}, "on_each_pair's_order": {"agree": 0, "disagree": 0, "too_close_to_tell": 3}, "mean_difference": 0.02, "mean_absolute_difference_as_percent_of_the_mean_size": 3.8, "mean_absolute_difference_in_changes_between_members_as_percent_of_their_mean_size": null}, "HSE06-D3 against r²SCAN+rVV10": {"on_each_member's_sign": {"agree": 3, "disagree": 0}, "on_each_pair's_order": {"agree": 0, "disagree": 0, "too_close_to_tell": 3}, "mean_difference": -0.123, "mean_absolute_difference_as_percent_of_the_mean_size": 23.7, "mean_absolute_difference_in_changes_between_members_as_percent_of_their_mean_size": null}, "ωB97M-V against r²SCAN+rVV10": {"on_each_member's_sign": {"agree": 2, "disagree": 0}, "on_each_pair's_order": {"agree": 0, "disagree": 0, "too_close_to_tell": 1}, "mean_difference": -0.115, "mean_absolute_difference_as_percent_of_the_mean_size": 21.9, "mean_absolute_difference_in_changes_between_members_as_percent_of_their_mean_size": 20.0}}}]}